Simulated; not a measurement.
{"formula": "Fr4RbHg3F12", "space_group": "Im-3m", "property": "orbital make-up of the electronic states", "method": {"name": "r²SCAN, with Löwdin's projections of the states", "program": "our DFT code", "known_error": "In our tests on 61 crystals, our DFT code and VASP agreed within 0.05 eV on a centre and 1 point on a share nine times in ten, but another choice of orbitals often changes a share by 10 to 60% of itself, and typically moves a centre by 0.1 eV, or by 0.3 for an early metal's d and 0.7 for a metal's p."}, "notes": ["Our DFT code projects the states on free atoms' orbitals, made orthogonal by Löwdin's method, and our own script averages over energy, so counts and shares are approximate.", "A shell's centre is the mean energy of the middle 80% of its filled states, over all its element's atoms, and its marks are the means around their 10% and 90% points. Its count includes its share of the bonds, so a formally empty shell has one too.", "What a shell has below the lowest energy that is counted, as in the 2s bands of N, O and F, is left out, so its count can be short.", "Energies are from the Fermi level, and states are counted down to −12 eV, or −17 for Rb 4p and Hg 5d. A shell may have gaps between its marks, so its centre is a mean and needn't be a level. Weight in a distant band can pull a mark far out, and the centre too.", "Densities of states are of both spins, and are converged to about 5%, except beside narrow peaks and in dips. Those at the Fermi level are averaged over about 0.1 eV, so beside a steep edge they take in its tail.", "The empty d shells of Fr and Rb aren't projected on, though those of Ca, Sr and Ba are. So the other atoms' figures take in part of that weight, and can read up to about a fifth higher than they would beside one of those three.", "The rest of the states lies in shells that aren't named, such as most elements' outer s, or in no orbital, as between the atoms. Most metals' empty p shells aren't projected on, so their neighbours' counts and shares take in part of that weight.", "These states are calculated without spin–orbit coupling, which would split Hg 5d and Rb 4p.", "The remaining notes are on the crystal's structure and ground state.", "Nearly all the compounds of Fr from which the hull is built are copies of like elements' compounds, so a missing competing phase is likelier than usual.", "Without a U, r²SCAN can turn an insulating oxide or halide with moments into a metal.", "r²SCAN can give a metal moments that are too large, or that the real one lacks, and can choose the wrong order."], "caution": "The crystal's structure or ground state is in some doubt; see the notes after the results.", "values": {"filled_shells": {"Rb 4p": {"electrons_per_atom": 5.9, "centre_eV": -8.51, "lower_mark_eV": -8.6, "upper_mark_eV": -7.0}, "Hg 5d": {"electrons_per_atom": 9.8, "centre_eV": -4.65, "lower_mark_eV": -5.9, "upper_mark_eV": -1.6}, "F 2p": {"electrons_per_atom": 5.7, "centre_eV": -2.5, "lower_mark_eV": -5.0, "upper_mark_eV": -1.4}}, "states_at_the_fermi_level_per_eV_per_atom": 0.26, "mean_states_per_eV_per_atom_in_ranges_from_the_fermi_level": {"−1.5 to 0 eV": 0.24, "−0.3 to 0 eV": 0.34, "0 to 0.3 eV": 0.17, "0 to 1.5 eV": 0.033}, "shares_at_the_fermi_level_percent": {"F 2p": 65, "Hg 5d": 33, "the rest": 2}, "states_at_the_fermi_level_per_eV_per_atom_of_its_element": {"Hg 5d": 0.58, "F 2p": 0.28}}, "structure": {"cell": {"a": 9.431}, "sites": [["Fr", "8c", 0.25, 0.25, 0.25], ["Rb", "2a", 0, 0, 0], ["Hg", "6b", 0, 0.5, 0.5], ["F", "12d", 0.25, 0, 0.5], ["F", "12e", 0.2774, 0, 0]], "relaxed_in": "r²SCAN", "starting_structure": "a guess, made by putting other elements into another crystal's structure, with its cell estimated from like compounds, by learned potentials and a fit to DFT's volumes"}, "ground_state": {"method": "r²SCAN", "program": "our DFT code", "energy_above_hull_meV_per_atom": 0, "magnetic_order": "ferromagnetic", "kind_of_order_is_decided_in_this_method": false}, "notes_on_the_results": {"notes": ["Within 1.5 eV of the Fermi level the density of states, per eV and atom and averaged over about 0.1 eV, is highest (0.54) at the lower end of that range. Within 1.5 eV of the Fermi level it is lowest (0.000) at the upper end of that range.", "The remaining notes are on the crystal's structure and ground state.", "The ground state's Fermi level lies about 0.2 eV below a gap of about 2.7 eV, with 1 hole between them for every 20 atoms. A functional without exact exchange, or a high symmetry, can spread out a carrier that the real crystal traps."]}, "run_times": {"this_property": ["Our DFT code, r²SCAN single point with density of states (20 atoms, 6×6×6 k-mesh, 10×10×10 k-mesh for the density of states, spin-polarised): 59 s on 16 vCPUs (Intel Xeon)."]}}